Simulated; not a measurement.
{"formula": "La2PdAl6Si4", "space_group": "R-3m", "property": "Bader charges", "method": {"name": "r²SCAN, with Bader's analysis of the density", "program": "our DFT code", "known_error": "In our tests on over 100 crystals, our DFT code's and VASP's mean charges of an element differed by 0.01 e in the median, and by about 0.3 e at most, in perchlorates, where our DFT code's match a calculation with all the electrons."}, "notes": ["Sites are numbered by element in the order of the structure's list, and are given only where an element's atoms differ by 0.05 e or more.", "A Bader charge is not an oxidation state: in a salt it's usually smaller, and in an alloy it also counts how the atoms share the space.", "Our own script averages the atoms' charges, and gives any maximum of the density on a bond between two like atoms of a non-metal or metalloid to those atoms.", "Electrons between the atoms, as in an electride, count as an atom's unless the density has a maximum there."], "values": {"mean_charges_e": {"La": 1.45, "Pd": -3.72, "Al": 1.75, "Si": -2.42}, "charges_of_unlike_sites_e": {"Al1": 1.73, "Al2": 1.79, "Al3": 1.74, "Si1": -2.48, "Si2": -2.37}, "mean_basin_volumes_Å3": {"La": 23.2, "Pd": 35.2, "Al": 8.7, "Si": 33.8}}, "structure": {"cell": {"a": 4.192, "c": 53.072}, "sites": [["La", "6c", 0, 0, 0.4326], ["Pd", "3a", 0, 0, 0], ["Al", "6c", 0, 0, 0.0477], ["Al", "6c", 0, 0, 0.1842], ["Al", "6c", 0, 0, 0.3192], ["Si", "6c", 0, 0, 0.1365], ["Si", "6c", 0, 0, 0.2696]], "relaxed_in": "r²SCAN", "starting_structure": "a guess, made by putting other elements into another crystal's structure, and relaxing or resizing it with learned potentials"}, "ground_state": {"method": "r²SCAN", "program": "our DFT code", "energy_above_hull_meV_per_atom": 0, "magnetic_order": "none"}, "run_times": {"this_property": ["Our DFT code, r²SCAN single point with Bader charges (13 atoms, 361 k-points): 30 s on 4 vCPUs (AMD EPYC)."]}}